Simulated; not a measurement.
{"material": "P2₁2₁2₁ BaGeO₃(001) on Fm-3m CaSe(100)", "family": "junctions of semiconductors and insulators", "design": {"substrate": "CaSe", "film": "BaGeO3", "fit": 1}, "method": "One abrupt interface between two stoichiometric slabs in vacuum, at 0 K, with the film strained to the substrate. Indices are on the axes of each space group's standard setting. Each crystal was relaxed beforehand in r²SCAN+rVV10 in VASP. The learned potential PET-MAD ranked its faces and endings, and with D3 chose the arrangement, and but for magnetic metals and some other magnets set the film's thinning and inner displacements and each slab's far face, which DFT holds as they are. r²SCAN+rVV10 in our DFT code (PAW, 480 eV, dipole correction) relaxed up to 6 Å on each side of the interface, and the same atoms of each slab alone, for up to three pairs of endings. The values are those of the pair with the highest work of separation less the cost of its two cuts, which is the potential's less what the bare slabs gain in DFT. Band edges are those of the unstrained bulk crystals in HSE06, plus any spin–orbit shift from r²SCAN in VASP, lined up by the atoms' potentials in each slab's middle, and followed to the interface along any field there.", "check_against_measurements": {"summary": "The valence offsets were compared with published measurements on 103 pairs, whatever face was measured, and the conduction offsets on 40, many of them derived from measured gaps. They were 0.91 and 0.93 eV off (root mean square). Half of the valence offsets were within 0.38 eV, but 19 missed by over 1 eV, and the worst by 3.9 eV. Sorted afterwards, those with a face that is said to be made neutral by a partly filled plane, or with a warning of a field, did no better than predicting no change, and those with a gap of over 6 eV were about 1.2 eV off. The work and the dipole are unchecked. About a fifth of the library was added after this comparison: most of its magnets, ordered alloys and semimetals, every crystal of over 24 atoms, and those with Pr, Nd or a noble gas.", "properties": {"valence offset": {"bar": "missed, with a mean error in a change of 0.92 eV, against a bar of 0.35 and 1.76 for predicting no change", "least_change_taken_as_resolved": "0.95 eV"}, "conduction offset": {"bar": "missed, with a mean error in a change of 0.70 eV, against a bar of 0.35 and 1.42 for predicting no change", "least_change_taken_as_resolved": "0.95 eV"}}}, "known_limit": "Our DFT code often warns that a k-mesh, which is shifted off Γ, lacks the crystal's symmetry. For 107 bulk crystals with that warning, the HSE06 gaps were within 0.1 eV of VASP's. Its effect on the slabs is untested.", "warnings": ["Nothing tests how far the two crystals would react in time, or whether this interface could be grown. Other faces, endings or oxygen contents can give very different values."], "caution": "Some of these results are doubtful; see the notes after them.", "substrate": {"formula": "CaSe", "space_group": "Fm-3m", "lattice_lengths_A": [5.92, 5.92, 5.92], "face": "(100)", "cells_in_the_ending": 1, "outer_planes_before_relaxing": "CaSe, CaSe at 3.0 Å", "on_the_relaxed_bare_face": "each element's outermost atom lies at a depth of 0.0 Å for Se and 0.1 Å for Ca", "hse06_gap_eV": 2.85, "r2scan_rvv10_gap_without_spin_orbit_coupling_eV": 2.46, "spin_orbit_coupling_included": true, "bare_ionisation_energy_eV": 5.03, "bare_electron_affinity_eV": 2.18}, "film": {"formula": "BaGeO3", "space_group": "P2_12_12_1", "lattice_lengths_A": [4.594, 5.7, 12.793], "face": "(001)", "cells_in_the_ending": 1, "outer_planes_before_relaxing": "O, Ba at 0.5 Å, GeO at 1.2 Å, O at 1.6 Å", "on_the_relaxed_bare_face": "each element's outermost atom lies at a depth of 0.0 Å for O, 0.4 Å for Ba and 1.1 Å for Ge", "note": "The lattice lengths are the unstrained crystal's, and the bare levels the strained film's.", "hse06_gap_eV": 5.51, "r2scan_rvv10_gap_without_spin_orbit_coupling_eV": 4.32, "spin_orbit_coupling_included": true, "bare_ionisation_energy_eV": 6.69, "bare_electron_affinity_eV": 1.19}, "fit": "4 cells of BaGeO₃(001) on 6 of CaSe(100), with [010] along [001], in 105.2 Å² and 204 atoms; the film is strained by +3.9% and −3.3% in the plane and +0.0% along its normal", "values": {"valence_offset_eV": -2.91, "conduction_offset_eV": -0.25, "work_of_separation_J_per_m2": 0.58, "shortest_distance_across_A": 2.34, "interface_dipole_eV": -1.25, "alignment": "staggered (type II), with the lower conduction edge in BaGeO₃ and the higher valence edge in CaSe"}, "standard_errors": {}, "definitions": {"valence_offset_eV": "The film's valence edge less the substrate's.", "conduction_offset_eV": "The film's conduction edge less the substrate's.", "work_of_separation_J_per_m2": "The energy to part the interface into two relaxed slabs, with the film still strained.", "shortest_distance_across_A": "The shortest distance between an atom of the substrate and one of the film.", "interface_dipole_eV": "How far joining raises the film's levels against the substrate's, from where a common vacuum level puts them."}, "search": ["the learned potential PET-MAD, with D3's dispersion, relaxed 32 placings, and has a work of separation of 0.63 J/m² for this one", "CaSe ends, before relaxing and in one cell of its face, in CaSe, CaSe at 3.0 Å", "BaGeO₃ ends, before relaxing and in one cell of its face, in O, Ba at 0.5 Å, GeO at 1.2 Å, O at 1.6 Å", "BaGeO₃ is chiral, and the search may have laid it in either hand"], "other_endings": [], "bonding": "shortest distance across 2.34 Å (O–Ca, the film's atom first); contacts within 1.17 times their covalent radii and 0.7 Å of both atoms' shortest: O–Ca 3.8 per nm² at 2.34–2.38 Å, Ba–Se 5.7 per nm² at 3.30–3.66 Å, Ba–Ca 1.9 per nm² at 3.71–3.74 Å", "structure": {"cell_A": [[4.186, 4.186, 0.0], [-12.559, 12.559, 0.0], [0.0, 0.0, 51.2]], "symbols": "Ca Se Ca Se Ca Se Ca Se Ca Se Ca Se Ca Se Ca Se Ca Se Ca Se Ca Se Ca Se Ca Se Ca Se Ca Se Ca Se Ca Se Ca Se Ca Se Ca Se Ca Se Ca Se Ca Se Ca Se Ca Se Ca Se Ca Se Ca Se Ca Se Ca Se Ca Se Ca Se Ca Se Ca Se Ca Se Ca Se Ca Se Ca Se Ca Se Ca Se Ca Se Ca Se O Ba O Ge O O Ge O Ba O O Ba O Ge O O Ge O Ba O O Ba O Ge O O Ge O Ba O O Ba O Ge O O Ge O Ba O O Ba O Ge O O Ge O Ba O O Ba O Ge O O Ge O Ba O O Ba O Ge O O Ge O Ba O O Ba O Ge O O Ge O Ba O O Ba O Ge O O Ge O Ba O O Ba O Ge O O Ge O Ba O O Ba O Ge O O Ge O Ba O O Ba O Ge O O Ge O Ba O", "substrate_atoms": 84, "positions_from_the_learned_potential_A": [[-4.19, 12.56, 6.99], [-6.28, 10.46, 6.87], [-6.28, 10.47, 9.84], [-4.19, 12.56, 9.88], [-8.37, 8.37, 12.82], [-6.28, 10.47, 12.82], [-6.28, 10.47, 15.78], [-8.37, 8.37, 15.78], [-8.37, 8.37, 18.74], [-6.28, 10.47, 18.74], [-6.28, 10.53, 21.76], [-8.32, 8.39, 21.71], [-8.18, 8.44, 24.84], [-6.15, 10.54, 24.77], [-8.37, 12.56, 6.99], [-6.28, 14.65, 6.87], [-10.47, 10.47, 9.84], [-8.37, 12.56, 9.88], [-8.37, 12.56, 12.82], [-6.28, 14.65, 12.82], [-6.28, 14.65, 15.78], [-8.37, 12.56, 15.78], [-8.37, 12.56, 18.74], [-6.28, 14.65, 18.74], [-6.26, 14.59, 21.75], [-8.4, 12.55, 21.71], [-8.55, 12.52, 24.78], [-6.35, 14.56, 24.68], [0.0, 8.37, 6.99], [-2.09, 6.28, 6.87], [-2.09, 6.28, 9.84], [-0.0, 8.37, 9.88], [-4.19, 4.19, 12.82], [-2.09, 6.28, 12.82], [-2.09, 6.28, 15.78], [-4.19, 4.19, 15.78], [-4.19, 4.19, 18.74], [-2.09, 6.28, 18.74], [-2.03, 6.27, 21.77], [-4.18, 4.23, 21.72], [-4.16, 4.36, 24.81], [-2.03, 6.38, 24.79], [-4.19, 8.37, 6.99], [-2.09, 10.46, 6.87], [-6.28, 6.28, 9.84], [-4.19, 8.37, 9.88], [-4.19, 8.37, 12.82], [-2.09, 10.47, 12.82], [-6.28, 6.28, 15.78], [-4.19, 8.37, 15.78], [-4.19, 8.37, 18.74], [-2.09, 10.47, 18.74], [-2.1, 10.46, 21.66], [-4.19, 8.37, 21.6], [-4.22, 8.33, 24.36], [-2.13, 10.45, 24.54], [-8.37, 16.74, 6.99], [-10.47, 14.65, 6.87], [-10.47, 14.65, 9.84], [4.18, 4.19, 9.88], [0.0, 0.0, 12.82], [2.09, 2.09, 12.82], [2.09, 2.09, 15.78], [0.0, 0.0, 15.78], [0.0, 0.0, 18.74], [2.09, 2.09, 18.74], [2.09, 2.1, 21.66], [0.0, 0.0, 21.61], [-12.53, 12.58, 24.38], [2.11, 2.12, 24.55], [0.0, 4.19, 6.99], [2.09, 6.28, 6.87], [-2.09, 2.09, 9.84], [-0.0, 4.19, 9.88], [0.0, 4.19, 12.82], [2.09, 6.28, 12.82], [2.09, 6.28, 15.78], [0.0, 4.19, 15.78], [0.0, 4.19, 18.74], [2.09, 6.28, 18.74], [2.03, 6.29, 21.76], [-0.02, 4.15, 21.72], [-0.08, 3.99, 24.86], [1.99, 6.18, 24.71], [-1.5, 4.83, 44.33], [-1.96, 7.42, 43.93], [0.59, 6.9, 43.44], [-2.22, 3.72, 43.24], [-4.04, 5.65, 42.88], [-2.21, 4.33, 41.52], [-3.33, 5.72, 41.24], [-2.3, 7.12, 41.14], [0.27, 6.5, 40.43], [-4.33, 5.17, 39.94], [-0.7, 5.74, 38.09], [-3.56, 6.15, 37.61], [-2.93, 3.6, 36.97], [-0.12, 6.76, 36.82], [-1.48, 7.91, 36.48], [-0.19, 6.05, 35.16], [-2.19, 7.82, 34.83], [-3.19, 6.42, 34.68], [-2.62, 3.93, 34.03], [-1.2, 8.43, 33.55], [-1.8, 4.76, 31.66], [-2.0, 7.4, 31.22], [0.63, 6.76, 30.52], [-2.24, 3.7, 30.37], [-4.3, 5.42, 29.95], [-2.24, 4.35, 28.69], [-3.52, 5.58, 28.33], [-2.61, 7.05, 28.36], [-0.03, 6.24, 27.79], [-4.45, 4.8, 27.09], [-4.64, 7.97, 44.33], [-5.1, 10.56, 43.93], [-2.55, 10.03, 43.44], [-5.36, 6.86, 43.24], [-7.18, 8.79, 42.88], [-5.35, 7.47, 41.52], [-6.47, 8.86, 41.24], [-5.44, 10.26, 41.14], [-2.87, 9.63, 40.43], [-7.47, 8.31, 39.94], [-3.84, 8.88, 38.09], [-6.7, 9.29, 37.61], [-6.07, 6.74, 36.97], [-3.26, 9.9, 36.82], [-4.62, 11.05, 36.48], [-3.33, 9.19, 35.16], [-5.33, 10.96, 34.83], [-6.33, 9.56, 34.68], [-5.76, 7.07, 34.03], [-4.34, 11.57, 33.55], [-4.87, 7.71, 31.55], [-5.19, 10.47, 31.24], [-2.76, 9.9, 30.54], [-5.53, 6.69, 30.32], [-7.32, 8.66, 30.05], [-5.59, 7.3, 28.62], [-6.67, 8.74, 28.36], [-5.55, 10.05, 28.37], [-3.02, 9.51, 27.68], [-7.79, 8.21, 27.14], [-7.78, 11.11, 44.33], [-8.24, 13.7, 43.93], [-5.69, 13.17, 43.44], [-8.49, 10.0, 43.24], [-10.32, 11.93, 42.88], [-8.49, 10.61, 41.52], [-9.61, 12.0, 41.24], [-8.58, 13.4, 41.14], [-6.01, 12.77, 40.43], [-10.61, 11.45, 39.94], [-6.98, 12.02, 38.09], [-9.84, 12.43, 37.61], [-9.21, 9.88, 36.97], [-6.4, 13.04, 36.82], [-7.76, 14.19, 36.48], [-6.47, 12.33, 35.16], [-8.47, 14.1, 34.83], [-9.47, 12.7, 34.68], [-8.9, 10.21, 34.03], [-7.48, 14.71, 33.55], [-8.02, 10.89, 31.63], [-8.23, 13.71, 31.32], [-5.85, 13.12, 30.49], [-8.59, 9.88, 30.36], [-10.01, 12.37, 29.88], [-8.48, 10.6, 28.71], [-9.82, 11.72, 28.21], [-8.98, 12.74, 27.1], [-6.31, 12.48, 27.75], [-7.07, 15.04, 27.91], [1.64, 1.69, 44.33], [1.18, 4.28, 43.93], [3.73, 3.76, 43.44], [-11.63, 13.14, 43.24], [-0.9, 2.51, 42.88], [0.93, 1.19, 41.52], [-0.19, 2.58, 41.24], [0.84, 3.98, 41.14], [-9.15, 15.91, 40.43], [-1.19, 2.03, 39.94], [2.44, 2.6, 38.09], [-0.42, 3.01, 37.61], [0.21, 0.46, 36.97], [3.02, 3.62, 36.82], [1.66, 4.77, 36.48], [-9.61, 15.47, 35.16], [0.95, 4.68, 34.83], [-0.05, 3.28, 34.68], [0.52, 0.79, 34.03], [1.94, 5.29, 33.55], [1.49, 1.58, 31.64], [1.31, 4.29, 31.25], [-8.71, 16.28, 30.5], [-11.57, 13.18, 30.29], [-0.67, 2.87, 30.03], [0.98, 1.45, 28.68], [-0.51, 2.4, 28.28], [0.11, 3.59, 27.17], [-9.58, 15.47, 27.69], [2.43, 5.44, 27.99]], "relaxed_positions_A": [[-4.19, 12.56, 6.99], [-6.28, 10.46, 6.87], [-6.28, 10.47, 9.84], [-4.19, 12.56, 9.88], [-8.37, 8.37, 12.82], [-6.28, 10.47, 12.82], [-6.28, 10.47, 15.78], [-8.37, 8.37, 15.78], [-8.37, 8.37, 18.74], [-6.28, 10.47, 18.74], [-6.28, 10.53, 21.74], [-8.34, 8.39, 21.73], [-8.18, 8.44, 24.82], [-6.16, 10.54, 24.79], [-8.37, 12.56, 6.99], [-6.28, 14.65, 6.87], [-10.47, 10.47, 9.84], [-8.37, 12.56, 9.88], [-8.37, 12.56, 12.82], [-6.28, 14.65, 12.82], [-6.28, 14.65, 15.78], [-8.37, 12.56, 15.78], [-8.37, 12.56, 18.74], [-6.28, 14.65, 18.74], [-6.27, 14.59, 21.73], [-8.41, 12.54, 21.73], [-8.56, 12.51, 24.78], [-6.37, 14.56, 24.72], [0.0, 8.37, 6.99], [-2.09, 6.28, 6.87], [-2.09, 6.28, 9.84], [-0.0, 8.37, 9.88], [-4.19, 4.19, 12.82], [-2.09, 6.28, 12.82], [-2.09, 6.28, 15.78], [-4.19, 4.19, 15.78], [-4.19, 4.19, 18.74], [-2.09, 6.28, 18.74], [-2.04, 6.27, 21.75], [-4.18, 4.22, 21.73], [-4.15, 4.36, 24.8], [-2.04, 6.39, 24.81], [-4.19, 8.37, 6.99], [-2.09, 10.46, 6.87], [-6.28, 6.28, 9.84], [-4.19, 8.37, 9.88], [-4.19, 8.37, 12.82], [-2.09, 10.47, 12.82], [-6.28, 6.28, 15.78], [-4.19, 8.37, 15.78], [-4.19, 8.37, 18.74], [-2.09, 10.47, 18.74], [-2.1, 10.47, 21.64], [-4.19, 8.37, 21.6], [-4.22, 8.34, 24.35], [-2.12, 10.46, 24.54], [-8.37, 16.74, 6.99], [-10.47, 14.65, 6.87], [-10.47, 14.65, 9.84], [4.18, 4.19, 9.88], [0.0, 0.0, 12.82], [2.09, 2.09, 12.82], [2.09, 2.09, 15.78], [0.0, 0.0, 15.78], [0.0, 0.0, 18.74], [2.09, 2.09, 18.74], [2.08, 2.1, 21.64], [-0.0, -0.0, 21.61], [-12.54, 12.58, 24.37], [2.09, 2.11, 24.56], [0.0, 4.19, 6.99], [2.09, 6.28, 6.87], [-2.09, 2.09, 9.84], [-0.0, 4.19, 9.88], [0.0, 4.19, 12.82], [2.09, 6.28, 12.82], [2.09, 6.28, 15.78], [0.0, 4.19, 15.78], [0.0, 4.19, 18.74], [2.09, 6.28, 18.74], [2.02, 6.28, 21.75], [-0.03, 4.15, 21.74], [-0.09, 3.99, 24.85], [1.98, 6.17, 24.74], [-1.49, 4.85, 44.27], [-1.95, 7.44, 43.88], [0.59, 6.92, 43.39], [-2.21, 3.74, 43.19], [-4.03, 5.67, 42.83], [-2.21, 4.35, 41.47], [-3.32, 5.74, 41.19], [-2.3, 7.14, 41.08], [0.28, 6.52, 40.38], [-4.32, 5.19, 39.89], [-0.7, 5.76, 38.04], [-3.56, 6.17, 37.56], [-2.92, 3.62, 36.92], [-0.12, 6.78, 36.76], [-1.47, 7.93, 36.43], [-0.19, 6.07, 35.11], [-2.18, 7.84, 34.78], [-3.18, 6.44, 34.62], [-2.61, 3.95, 33.98], [-1.19, 8.45, 33.49], [-1.79, 4.79, 31.64], [-1.98, 7.42, 31.16], [0.63, 6.79, 30.54], [-2.24, 3.72, 30.36], [-4.3, 5.42, 29.92], [-2.24, 4.34, 28.67], [-3.51, 5.58, 28.3], [-2.59, 7.05, 28.36], [-0.02, 6.25, 27.76], [-4.45, 4.8, 27.08], [-4.63, 7.99, 44.27], [-5.09, 10.58, 43.88], [-2.55, 10.06, 43.39], [-5.35, 6.88, 43.19], [-7.17, 8.81, 42.83], [-5.35, 7.49, 41.47], [-6.46, 8.88, 41.19], [-5.44, 10.28, 41.08], [-2.86, 9.66, 40.38], [-7.46, 8.33, 39.89], [-3.84, 8.9, 38.04], [-6.7, 9.31, 37.56], [-6.06, 6.76, 36.92], [-3.26, 9.92, 36.76], [-4.61, 11.07, 36.43], [-3.33, 9.21, 35.11], [-5.32, 10.98, 34.78], [-6.32, 9.58, 34.62], [-5.75, 7.09, 33.98], [-4.33, 11.59, 33.49], [-4.84, 7.71, 31.53], [-5.18, 10.47, 31.19], [-2.75, 9.92, 30.55], [-5.51, 6.7, 30.3], [-7.28, 8.65, 30.03], [-5.57, 7.3, 28.59], [-6.65, 8.74, 28.33], [-5.53, 10.06, 28.36], [-3.0, 9.52, 27.65], [-7.79, 8.21, 27.14], [-7.77, 11.13, 44.27], [-8.23, 13.72, 43.88], [-5.69, 13.2, 43.39], [-8.49, 10.02, 43.19], [-10.31, 11.95, 42.83], [-8.49, 10.63, 41.47], [-9.6, 12.02, 41.19], [-8.58, 13.42, 41.08], [-6.0, 12.79, 40.38], [-10.6, 11.47, 39.89], [-6.98, 12.04, 38.04], [-9.84, 12.45, 37.56], [-9.2, 9.9, 36.92], [-6.4, 13.06, 36.76], [-7.75, 14.21, 36.43], [-6.47, 12.35, 35.11], [-8.46, 14.12, 34.78], [-9.46, 12.72, 34.62], [-8.89, 10.23, 33.98], [-7.47, 14.73, 33.49], [-7.98, 10.89, 31.61], [-8.19, 13.76, 31.24], [-5.81, 13.11, 30.51], [-8.56, 9.87, 30.35], [-9.99, 12.37, 29.89], [-8.47, 10.59, 28.7], [-9.83, 11.7, 28.22], [-9.01, 12.73, 27.1], [-6.31, 12.47, 27.72], [-7.09, 14.99, 28.0], [1.65, 1.71, 44.27], [1.19, 4.3, 43.88], [3.73, 3.78, 43.39], [-11.63, 13.16, 43.19], [-0.89, 2.53, 42.83], [0.93, 1.21, 41.47], [-0.18, 2.6, 41.19], [0.84, 4.0, 41.08], [-9.14, 15.93, 40.38], [-1.18, 2.05, 39.89], [2.44, 2.62, 38.04], [-0.42, 3.03, 37.56], [0.22, 0.48, 36.92], [3.02, 3.64, 36.76], [1.67, 4.79, 36.43], [-9.6, 15.49, 35.11], [0.96, 4.7, 34.78], [-0.04, 3.3, 34.62], [0.53, 0.81, 33.98], [1.95, 5.31, 33.49], [1.55, 1.62, 31.63], [1.35, 4.32, 31.17], [-8.68, 16.32, 30.57], [-11.53, 13.2, 30.3], [-0.67, 2.88, 30.04], [0.99, 1.45, 28.68], [-0.52, 2.39, 28.29], [0.1, 3.57, 27.18], [-9.6, 15.44, 27.65], [2.42, 5.42, 28.07]], "largest_force_eV_per_A": 0.059}, "notes_on_the_results": {"warnings": ["The joined cell has rearranged, moving an atom of O in BaGeO₃ by 1.4 Å, and another search could end elsewhere."]}, "run_times": ["structure search with the learned potential PET-MAD and D3 (204 atoms): 587 s on 16 vCPUs (AMD EPYC).", "r²SCAN+rVV10 potentials and edges of a bulk crystal in our DFT code, 2 runs (2 to 20 atoms): 9 to 19 s each on 16 vCPUs (AMD EPYC).", "HSE06 band edges of a bulk crystal in our DFT code (2 atoms): 5 s on 16 vCPUs (AMD EPYC).", "HSE06 band edges of a bulk crystal in our DFT code (20 atoms): 12 s on 60 vCPUs (AMD EPYC).", "r²SCAN+rVV10 relaxation of a slab in our DFT code, 3 runs (84 to 204 atoms): 79 to 2,078 s each on 16 vCPUs (AMD EPYC, Intel Xeon).", "r²SCAN+rVV10 single point of a slab in our DFT code, 3 runs (84 to 204 atoms): 81 to 453 s each on 16 vCPUs (AMD EPYC, Intel Xeon)."]}